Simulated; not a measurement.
{"title": "Ordered monolayers of R–OH (R = butyl) on bare AlN(10-10)", "method": "Plane-wave PAW DFT in VASP 6.6.1, at 0 K with no vibrations. rev-vdW-DF2 relaxed the structures, and r²SCAN+rVV10, optB88-vdW and BEEF-vdW are single points on those. The three vdW-DFs use VASP's recommended PAW datasets at 500 eV, and r²SCAN+rVV10 harder ones at 600 eV. The single points have real-space projectors, a dipole correction and on a metal a finer mesh of k-points than the relaxations. Smearing is Gaussian, of 0.15 eV on a metal and otherwise 0.03, and energies are extrapolated to none. At each density, rigid molecules with extended chains were packed from random starts, the learned potential PET-MAD-S with D3 relaxed and varied the best of those, and DFT relaxed the lowest few. The free molecule is the lowest of up to four conformers, with its chain extended. A second search on the potential began from the lowest arrangements of the heads and their protons that it had found with ethyl tails. Where a layer seemed to lie too high it had a further start, which was built from a like layer with another tail or on a like face, or came from a longer search on the potential.", "known_errors": "This kind of calculation missed our marks against measured monolayers, each of which was compared at its measured density, or else at the one with the lowest energy per molecule. For 33 layers the change of work function was off by 0.5 to 0.6 eV (69 to 87%, by the functional), mostly too negative, which is about as poor as guessing one value. Only 8 of those were measured from a clean face, and there rev-vdW-DF2 was off by 0.4 eV (56%). The tilts of 22 were off by 23° (109%), mostly too large. The thicknesses of 13 were off by 18%, and the densities of 18 by 19%, both mostly too small. The energies are unchecked. A second, harder search of 55 random layers found a packing over 0.1 eV lower for 3 of them, by up to 0.3 eV (16%). It moved their changes of work function, which depend strongly on the packing, by about 0.14 eV (12%) on average, and by up to 1.6 eV. Finer k-points moved 16 layers' energies by at most 0.02 eV (0.3% on average). The layer is a perfect crystal with at most three molecules in its cell, on a flat face. So small a cell can space the heads unevenly, which overstates a layer's crowding. A real layer has disordered chains, domains and pinholes, and may rebuild the face, as thiolates do on Cu, Ag and Au by binding adatoms. The search started from the stated form of the head, with acidic protons free to move, so another form may be lower. No barrier to forming the layer, or to its falling apart, was calculated. The energies leave out the entropy that a gas loses on binding, and any solvent, so they don't by themselves say which density forms. ", "face": {"name": "bare AlN(10-10)", "made": "The slab was cut from the bulk crystal, with 4 bilayers and a bare, relaxed back. The lowest 2 are held. It keeps the lattice constants of r²SCAN+rVV10, and was relaxed again in each layer's own cell."}, "molecule": {"formula": "C₄H₁₀O", "smiles": "OCCCC", "R": "butyl"}, "equation": "R–OH → RO* + H*", "notation": "* marks what is on the face, and a negative energy is downhill from the clean face and the gas. The H* is on one of the face's anions. A tilt is from the face's normal, and the thickness runs from the clean face's highest atom to each molecule's highest, both other than H, and is averaged over the cell's molecules. The change of work function is that of the vacuum level over the face, against that under the slab. It leaves out band bending.", "layers": [{"molecules_per_nm²": 4.32, "area_per_molecule_Å²": 23.2, "molecules_in_the_cell": 2, "k_points": "2×4", "energy_of_the_equation_per_molecule_eV": {"rev-vdW-DF2": -3.38, "r²SCAN+rVV10": -3.57, "optB88-vdW": -3.6, "BEEF-vdW": -3.15}, "energy_per_area_in_rev-vdW-DF2_eV_per_nm²": -14.6, "change_of_work_function_eV": {"rev-vdW-DF2": -0.2, "r²SCAN+rVV10": -0.12, "optB88-vdW": -0.18, "BEEF-vdW": -0.05}, "tilt_of_each_tail_degrees": [43, 55], "thickness_Å": 5.2, "gauche_bonds_within_the_cell's_tails": 0, "each_molecule's_bonds_to_the_face_Å": ["O–Al 1.74", "O–Al 1.76"], "packings_relaxed_with_the_potential": 380, "DFT's_other_packings_above_it_eV_per_molecule": [0.1, 0.14]}, {"molecules_per_nm²": 3.24, "area_per_molecule_Å²": 30.9, "molecules_in_the_cell": 1, "k_points": "3×4", "energy_of_the_equation_per_molecule_eV": {"rev-vdW-DF2": -3.59, "r²SCAN+rVV10": -3.81, "optB88-vdW": -3.81, "BEEF-vdW": -3.31}, "energy_per_area_in_rev-vdW-DF2_eV_per_nm²": -11.6, "change_of_work_function_eV": {"rev-vdW-DF2": -0.36, "r²SCAN+rVV10": -0.3, "optB88-vdW": -0.34, "BEEF-vdW": -0.23}, "tilt_of_each_tail_degrees": [85], "thickness_Å": 3.6, "gauche_bonds_within_the_cell's_tails": 0, "each_molecule's_bonds_to_the_face_Å": ["O–Al 1.75"], "packings_relaxed_with_the_potential": 178, "DFT's_other_packings_above_it_eV_per_molecule": [0.09, 0.3]}, {"molecules_per_nm²": 2.59, "area_per_molecule_Å²": 38.6, "molecules_in_the_cell": 2, "k_points": "2×2", "energy_of_the_equation_per_molecule_eV": {"rev-vdW-DF2": -3.47, "r²SCAN+rVV10": -3.64, "optB88-vdW": -3.66, "BEEF-vdW": -3.15}, "energy_per_area_in_rev-vdW-DF2_eV_per_nm²": -9.0, "change_of_work_function_eV": {"rev-vdW-DF2": -1.14, "r²SCAN+rVV10": -1.13, "optB88-vdW": -1.14, "BEEF-vdW": -1.04}, "tilt_of_each_tail_degrees": [87, 91], "thickness_Å": 3.1, "gauche_bonds_within_the_cell's_tails": 0, "each_molecule's_bonds_to_the_face_Å": ["O–Al 1.93, O–Al 2.02", "O–Al 1.75"], "packings_relaxed_with_the_potential": 379, "DFT's_other_packings_above_it_eV_per_molecule": [0.03, 0.08, 0.19]}], "between_the_densities": {"molecules_per_nm²_with_the_lowest_energy_per_molecule": {"rev-vdW-DF2": 3.24, "r²SCAN+rVV10": 3.24, "optB88-vdW": 3.24, "BEEF-vdW": 3.24}, "one_density_is_within_0.05_eV_of_the_lowest_in_every_method": true, "energy_of_each_added_molecule_eV": {"from 2.59 to 3.24 per nm²": {"rev-vdW-DF2": -4.1, "r²SCAN+rVV10": -4.4, "optB88-vdW": -4.4, "BEEF-vdW": -4.0}, "from 3.24 to 4.32 per nm²": {"rev-vdW-DF2": -2.7, "r²SCAN+rVV10": -2.9, "optB88-vdW": -3.0, "BEEF-vdW": -2.7}}, "note": "An added molecule's energy is a small difference between two layers, which magnifies their errors several times."}, "structure_of_one_layer": {"molecules_per_nm²": 4.32, "cell_Å": [[8.213, 4.386, 0.0], [-2.343, 4.386, 0.0], [0.0, 0.0, 36.0]], "atoms_Å": ["Al 4.04 2.31 1.20 held", "N 3.22 3.86 1.00 held", "Al 4.31 5.10 1.76 held", "N 3.42 6.78 1.84 held", "Al 5.47 2.94 3.68 held", "N 4.58 4.61 3.64 held", "Al 5.67 5.85 4.51 held", "N 4.78 7.53 4.53 held", "Al 6.84 3.67 6.35", "N 5.95 5.35 6.33", "Al -1.17 2.20 7.26", "N -2.07 3.88 7.26", "Al -2.35 4.41 9.05", "N -0.89 1.69 9.08", "Al 0.23 2.93 10.00", "N -0.69 4.58 9.91", "Al 6.78 3.77 1.20 held", "N 5.96 5.32 1.00 held", "Al -1.16 2.18 1.76 held", "N -2.06 3.85 1.84 held", "Al -0.01 0.02 3.68 held", "N -0.90 1.68 3.64 held", "Al 0.20 2.93 4.51 held", "N -0.70 4.60 4.53 held", "Al 1.36 0.74 6.34", "N 0.46 2.41 6.33", "Al 1.55 3.66 7.22", "N 0.66 5.34 7.24", "Al 0.43 5.87 9.07", "N 1.83 3.13 9.02", "Al 2.88 4.48 9.74", "N 2.05 6.05 9.90", "Al 1.31 0.85 1.20 held", "N 0.48 2.39 1.00 held", "Al 1.58 3.64 1.76 held", "N 0.68 5.31 1.84 held", "Al 2.73 1.48 3.68 held", "N 1.84 3.15 3.64 held", "Al 2.93 4.39 4.51 held", "N 2.04 6.07 4.53 held", "Al 4.10 2.20 6.35", "N 3.21 3.88 6.33", "Al 4.31 5.13 7.22", "N 3.41 6.81 7.24", "Al 3.09 7.29 9.07", "N 4.59 4.60 9.03", "Al 5.67 5.84 9.97", "N 4.79 7.51 9.90", "O 0.78 2.52 11.60", "C 0.15 2.44 12.87", "C 0.40 1.08 13.51", "C -0.21 0.97 14.91", "C 0.06 -0.37 15.58", "H -0.94 2.61 12.79", "H 0.56 3.24 13.53", "H -0.04 0.30 12.86", "H 1.49 0.90 13.55", "H 0.19 1.78 15.55", "H -1.30 1.14 14.85", "H -0.33 -1.21 14.97", "H -0.41 -0.44 16.57", "H 1.14 -0.54 15.71", "O 5.87 5.24 11.61", "C 4.80 4.85 12.44", "C 5.02 3.48 13.07", "C 3.88 3.08 14.00", "C 4.06 1.68 14.58", "H 3.82 4.82 11.88", "H 4.63 5.62 13.23", "H 5.11 2.73 12.26", "H 5.98 3.50 13.62", "H 3.79 3.81 14.82", "H 2.93 3.12 13.44", "H 4.09 0.93 13.78", "H 3.24 1.41 15.26", "H 5.01 1.60 15.15", "H -0.84 4.98 10.86", "H 4.58 7.87 10.85"]}, "run_times": ["rev-vdW-DF2 relaxation of a molecule in VASP, with the learned potential PET-MAD-S choosing the steps, 2 runs (15 atoms): 256 to 331 s each on 32 vCPUs (AMD EPYC).", "single points of a molecule in VASP, in rev-vdW-DF2, optB88-vdW, BEEF-vdW (15 atoms): 272 s on 32 vCPUs (AMD EPYC).", "single points of a molecule in VASP, in r²SCAN+rVV10 (15 atoms): 201 s on 32 vCPUs (AMD EPYC).", "search over packings with the learned potential PET-MAD-S and D3, 13 runs (66 to 110 atoms): 386 to 1,055 s each on 32 vCPUs (AMD EPYC, Intel Xeon).", "rev-vdW-DF2 relaxation in VASP, with the learned potential PET-MAD-S choosing the steps, 10 runs (78 to 110 atoms): 291 to 811 s each on 32 vCPUs (AMD EPYC, Intel Xeon).", "rev-vdW-DF2 relaxation in VASP, with the learned potential PET-MAD-S choosing the steps, 9 runs (32 to 48 atoms): 168 to 737 s each on 16 vCPUs (AMD EPYC, Intel Xeon).", "single points in VASP, in rev-vdW-DF2, optB88-vdW, BEEF-vdW, 3 runs (78 to 110 atoms): 500 to 782 s each on 32 vCPUs (AMD EPYC, Intel Xeon).", "single points in VASP, in r²SCAN+rVV10, 6 runs (32 to 110 atoms): 282 to 1,259 s each on 32 vCPUs (AMD EPYC, Intel Xeon).", "single points in VASP, in rev-vdW-DF2, with spin, 2 runs (78 to 110 atoms): 522 to 543 s each on 32 vCPUs (AMD EPYC).", "single points in VASP, in rev-vdW-DF2, optB88-vdW, BEEF-vdW, 3 runs (32 to 48 atoms): 450 to 920 s each on 16 vCPUs (AMD EPYC).", "search over packings with the learned potential PET-MAD-S and D3, 6 runs (41 to 47 atoms): 140 to 193 s each on 16 vCPUs (AMD EPYC, Intel Xeon).", "single points in VASP, in rev-vdW-DF2, with spin (47 atoms): 399 s on 16 vCPUs (AMD EPYC)."]}